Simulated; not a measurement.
{"material": "I-42d AgAlSe₂(101) on F-43m CdSe(110)", "family": "junctions of semiconductors and insulators", "design": {"substrate": "CdSe F-43m", "film": "AgAlSe2", "fit": 1}, "method": "One abrupt interface between two stoichiometric slabs in vacuum, at 0 K, with the film strained to the substrate. Indices are on the axes of each space group's standard setting. Each crystal was relaxed beforehand in r²SCAN+rVV10 in VASP. The learned potential PET-MAD ranked its faces and endings, and with D3 chose the arrangement, and but for magnetic metals and some other magnets set the film's thinning and inner displacements and each slab's far face, which DFT holds as they are. r²SCAN+rVV10 in our DFT code (PAW, 480 eV, dipole correction) relaxed up to 6 Å on each side of the interface, and the same atoms of each slab alone, for up to three pairs of endings. The values are those of the pair with the highest work of separation less the cost of its two cuts, which is the potential's less what the bare slabs gain in DFT. Band edges are those of the unstrained bulk crystals in HSE06, plus any spin–orbit shift from r²SCAN in VASP, lined up by the atoms' potentials in each slab's middle, and followed to the interface along any field there.", "check_against_measurements": {"summary": "The valence offsets were compared with published measurements on 103 pairs, whatever face was measured, and the conduction offsets on 40, many of them derived from measured gaps. They were 0.91 and 0.93 eV off (root mean square). Half of the valence offsets were within 0.38 eV, but 19 missed by over 1 eV, and the worst by 3.9 eV. Sorted afterwards, those with a face that is said to be made neutral by a partly filled plane, or with a warning of a field, did no better than predicting no change, and those with a gap of over 6 eV were about 1.2 eV off. The work and the dipole are unchecked. About a fifth of the library was added after this comparison: most of its magnets, ordered alloys and semimetals, every crystal of over 24 atoms, and those with Pr, Nd or a noble gas.", "properties": {"valence offset": {"bar": "missed, with a mean error in a change of 0.92 eV, against a bar of 0.35 and 1.76 for predicting no change", "least_change_taken_as_resolved": "0.95 eV"}, "conduction offset": {"bar": "missed, with a mean error in a change of 0.70 eV, against a bar of 0.35 and 1.42 for predicting no change", "least_change_taken_as_resolved": "0.95 eV"}}}, "known_limit": "Our DFT code often warns that a k-mesh, which is shifted off Γ, lacks the crystal's symmetry. For 107 bulk crystals with that warning, the HSE06 gaps were within 0.1 eV of VASP's. Its effect on the slabs is untested.", "warnings": ["Nothing tests how far the two crystals would react in time, or whether this interface could be grown. Other faces, endings or oxygen contents can give very different values."], "caution": "Some of these results are doubtful; see the notes after them.", "substrate": {"formula": "CdSe", "space_group": "F-43m", "lattice_lengths_A": [6.111, 6.111, 6.111], "face": "(110)", "cells_in_the_ending": 1, "outer_planes_before_relaxing": "CdSe, CdSe at 2.2 Å", "on_the_relaxed_bare_face": "each element's outermost atom lies at a depth of 0.0 Å for Se and 0.7 Å for Cd", "hse06_gap_eV": 1.39, "r2scan_rvv10_gap_without_spin_orbit_coupling_eV": 1.01, "spin_orbit_coupling_included": true, "bare_ionisation_energy_eV": 6.18, "bare_electron_affinity_eV": 4.79}, "film": {"formula": "AgAlSe2", "space_group": "I-42d", "lattice_lengths_A": [5.976, 5.976, 10.875], "face": "(101)", "cells_in_the_ending": 1, "outer_planes_before_relaxing": "Se, Al at 0.5 Å, Se at 1.1 Å, Al at 1.8 Å", "on_the_relaxed_bare_face": "each element's outermost atom lies at a depth of 0.0 Å for Se, 1.1 Å for Al and 2.8 Å for Ag", "note": "The lattice lengths are the unstrained crystal's, and the bare levels the strained film's.", "hse06_gap_eV": 2.31, "r2scan_rvv10_gap_without_spin_orbit_coupling_eV": 1.78, "spin_orbit_coupling_included": true, "bare_ionisation_energy_eV": 6.47, "bare_electron_affinity_eV": 4.16}, "fit": "2 cells of AgAlSe₂(101) on 3 of CdSe(110), with [010] along [001], in 79.2 Å² and 130 atoms; the film is strained by +4.5% and +2.3% in the plane and −3.2% along its normal", "values": {"valence_offset_eV": 0.08, "conduction_offset_eV": 1.0, "work_of_separation_J_per_m2": 0.37, "shortest_distance_across_A": 2.42, "interface_dipole_eV": 0.36, "alignment": "between types I and II, as the two valence edges are nearly level"}, "standard_errors": {"work_of_separation_J_per_m2": 0.01, "valence_offset_eV": 0.11, "conduction_offset_eV": 0.11, "interface_dipole_eV": 0.23, "shortest_distance_across_A": 0.07}, "definitions": {"valence_offset_eV": "The film's valence edge less the substrate's.", "conduction_offset_eV": "The film's conduction edge less the substrate's.", "work_of_separation_J_per_m2": "The energy to part the interface into two relaxed slabs, with the film still strained.", "shortest_distance_across_A": "The shortest distance between an atom of the substrate and one of the film.", "interface_dipole_eV": "How far joining raises the film's levels against the substrate's, from where a common vacuum level puts them.", "standard_errors": "Rough allowances for tied endings, a field in a slab, charge in r²SCAN's bands or a semimetal's gap on the k-mesh. They aren't statistical, and leave out the method's own error."}, "search": ["the learned potential PET-MAD, with D3's dispersion, relaxed 32 placings of 2 pairs of endings, and has a work of separation of 0.40 J/m² for this one", "CdSe ends, before relaxing and in one cell of its face, in CdSe, CdSe at 2.2 Å", "AgAlSe₂ ends, before relaxing and in one cell of its face, in Se, Al at 0.5 Å, Se at 1.1 Å, Al at 1.8 Å"], "other_endings": ["in the same DFT with AgAlSe₂ ending in Ag, Se at 0.7 Å, Ag at 1.3 Å, Se at 2.2 Å, which ranks 0.01 J/m² behind: valence offset −0.15 eV, conduction offset +0.77 eV, dipole −0.09 eV and work of separation 0.36 J/m², with a bare ionisation energy of 6.24 eV for AgAlSe₂ and Ag–Se nearest across (its joined cell's furthest atom, of Ag, moved 1.49 Å; less sure, for a rearranged joined cell and a rearranged bare slab)", "another pair of endings ties with the first, in this ranking or in the potential's alone, so its values could have come first"], "bonding": "shortest distance across 2.42 Å (Al–Se, the film's atom first); contacts within 1.17 times their covalent radii and 0.7 Å of both atoms' shortest: Al–Se 2.5 per nm² at 2.42–2.49 Å, Se–Cd 3.8 per nm² at 2.66–2.87 Å", "structure": {"cell_A": [[0.0, 6.111, 0.0], [-12.963, 0.0, 0.0], [0.0, 0.0, 56.0]], "symbols": "Cd Se Cd Se Cd Se Cd Se Cd Se Cd Se Cd Se Cd Se Cd Se Cd Se Cd Se Cd Se Cd Se Cd Se Cd Se Cd Se Cd Se Cd Se Cd Se Cd Se Cd Se Cd Se Cd Se Cd Se Cd Se Cd Se Cd Se Cd Se Cd Se Cd Se Cd Se Cd Se Cd Se Ag Se Ag Se Al Se Al Se Ag Se Ag Se Al Se Al Se Ag Se Ag Se Al Se Al Se Ag Se Ag Se Al Se Al Se Ag Se Ag Se Al Se Al Se Ag Se Ag Se Al Se Al Se Ag Se Ag Se Al Se Al Se Ag Se Ag Se Al Se Al Se", "substrate_atoms": 66, "positions_from_the_learned_potential_A": [[-8.64, 0.48, 7.54], [-6.48, 1.69, 6.81], [-6.48, 3.07, 9.04], [-8.64, 4.6, 9.21], [-8.64, 0.04, 11.36], [-6.48, 1.57, 11.27], [-6.48, 3.06, 13.47], [-8.64, 4.58, 13.47], [-8.64, 0.0, 15.63], [-6.48, 1.53, 15.63], [-6.48, 3.06, 17.79], [-8.64, 4.58, 17.79], [-8.64, 0.0, 19.95], [-6.48, 1.53, 19.95], [-6.48, 3.06, 22.11], [-8.64, 4.58, 22.11], [-8.41, 0.04, 24.2], [-6.37, 1.65, 24.42], [-6.43, 2.87, 26.93], [-8.63, 4.25, 26.06], [-9.35, 0.03, 27.59], [-6.83, 0.51, 28.29], [-4.32, 0.48, 7.54], [-2.15, 1.69, 6.81], [-2.16, 3.07, 9.04], [-4.32, 4.6, 9.21], [-4.32, 0.04, 11.36], [-2.16, 1.57, 11.27], [-2.16, 3.06, 13.47], [-4.32, 4.58, 13.47], [-4.32, 0.0, 15.63], [-2.16, 1.53, 15.63], [-2.16, 3.06, 17.79], [-4.32, 4.58, 17.79], [-4.32, 0.0, 19.95], [-2.16, 1.53, 19.95], [-2.16, 3.06, 22.11], [-4.32, 4.58, 22.11], [-4.38, 6.0, 24.39], [-2.28, 1.59, 24.34], [-2.18, 3.23, 26.43], [-4.33, 4.67, 26.77], [-4.0, 0.27, 28.98], [-1.78, 2.05, 28.82], [-12.96, 0.48, 7.54], [-10.8, 1.69, 6.81], [-10.8, 3.07, 9.04], [-12.96, 4.6, 9.21], [-12.96, 0.04, 11.36], [-10.8, 1.57, 11.27], [-10.8, 3.06, 13.47], [0.0, 4.58, 13.47], [0.0, 0.0, 15.63], [-10.8, 1.53, 15.63], [-10.8, 3.06, 17.79], [0.0, 4.58, 17.79], [0.0, 0.0, 19.95], [-10.8, 1.53, 19.95], [-10.8, 3.06, 22.11], [0.0, 4.58, 22.11], [-0.11, 0.14, 24.12], [-10.76, 1.38, 24.1], [-11.02, 3.08, 26.04], [-0.06, 4.77, 26.27], [-12.8, 0.35, 28.25], [-10.77, 1.95, 28.33], [-1.24, 0.9, 48.61], [-12.76, 2.81, 49.19], [-11.41, 1.1, 47.78], [-2.39, 5.14, 47.46], [-0.41, 3.7, 47.11], [-11.42, 5.01, 46.39], [-9.42, 3.77, 45.8], [-1.13, 2.24, 45.29], [-12.01, 0.79, 44.56], [-10.01, 2.45, 43.88], [-1.54, 3.85, 43.2], [-12.35, 5.28, 42.45], [-10.5, 3.79, 41.96], [-2.02, 1.97, 41.35], [-0.02, 0.73, 40.74], [-11.14, 2.23, 40.24], [-2.52, 3.84, 39.49], [-0.52, 5.5, 38.81], [-11.49, 3.85, 38.13], [-2.87, 2.22, 37.38], [-1.01, 0.73, 36.89], [-11.98, 1.97, 36.28], [-9.98, 0.73, 35.66], [-1.65, 5.28, 35.17], [-12.52, 3.79, 34.4], [-10.57, 5.46, 33.79], [-2.17, 0.71, 33.06], [-0.04, 2.11, 32.36], [-11.14, 0.6, 31.82], [-2.69, 5.1, 31.08], [-0.81, 3.53, 30.58], [-11.83, 4.95, 30.22], [-7.72, 3.95, 48.61], [-6.28, 5.86, 49.19], [-4.93, 4.15, 47.78], [-8.87, 2.09, 47.46], [-6.89, 0.64, 47.11], [-4.94, 1.95, 46.39], [-2.94, 0.72, 45.8], [-7.61, 5.29, 45.29], [-5.53, 3.84, 44.56], [-3.53, 5.5, 43.88], [-8.02, 0.79, 43.2], [-5.87, 2.22, 42.45], [-4.02, 0.73, 41.96], [-8.5, 5.02, 41.35], [-6.5, 3.79, 40.74], [-4.65, 5.28, 40.24], [-9.0, 0.79, 39.49], [-7.01, 2.45, 38.81], [-5.01, 0.79, 38.13], [-9.35, 5.28, 37.38], [-7.49, 3.79, 36.89], [-5.49, 5.02, 36.28], [-3.5, 3.79, 35.66], [-8.13, 2.23, 35.17], [-6.03, 0.78, 34.43], [-4.05, 2.49, 33.76], [-8.55, 3.86, 33.05], [-6.51, 5.42, 32.26], [-4.63, 3.95, 31.95], [-9.2, 1.96, 31.3], [-7.11, 1.05, 30.63], [-5.28, 2.54, 30.21]], "relaxed_positions_A": [[-8.64, 0.48, 7.54], [-6.48, 1.69, 6.81], [-6.48, 3.07, 9.04], [-8.64, 4.6, 9.21], [-8.64, 0.04, 11.36], [-6.48, 1.57, 11.27], [-6.48, 3.06, 13.47], [-8.64, 4.58, 13.47], [-8.64, 0.0, 15.63], [-6.48, 1.53, 15.63], [-6.48, 3.06, 17.79], [-8.64, 4.58, 17.79], [-8.64, 0.0, 19.95], [-6.48, 1.53, 19.95], [-6.48, 3.06, 22.11], [-8.64, 4.58, 22.11], [-8.41, 0.04, 24.21], [-6.36, 1.64, 24.41], [-6.44, 2.87, 26.93], [-8.63, 4.24, 26.06], [-9.37, 0.0, 27.62], [-6.83, 0.49, 28.3], [-4.32, 0.48, 7.54], [-2.15, 1.69, 6.81], [-2.16, 3.07, 9.04], [-4.32, 4.6, 9.21], [-4.32, 0.04, 11.36], [-2.16, 1.57, 11.27], [-2.16, 3.06, 13.47], [-4.32, 4.58, 13.47], [-4.32, 0.0, 15.63], [-2.16, 1.53, 15.63], [-2.16, 3.06, 17.79], [-4.32, 4.58, 17.79], [-4.32, 0.0, 19.95], [-2.16, 1.53, 19.95], [-2.16, 3.06, 22.11], [-4.32, 4.58, 22.11], [-4.38, 5.99, 24.4], [-2.28, 1.59, 24.34], [-2.18, 3.22, 26.43], [-4.34, 4.66, 26.76], [-4.02, 0.29, 28.99], [-1.79, 2.05, 28.82], [-12.96, 0.48, 7.54], [-10.8, 1.69, 6.81], [-10.8, 3.07, 9.04], [-12.96, 4.6, 9.21], [-12.96, 0.04, 11.36], [-10.8, 1.57, 11.27], [-10.8, 3.06, 13.47], [0.0, 4.58, 13.47], [0.0, 0.0, 15.63], [-10.8, 1.53, 15.63], [-10.8, 3.06, 17.79], [0.0, 4.58, 17.79], [0.0, 0.0, 19.95], [-10.8, 1.53, 19.95], [-10.8, 3.06, 22.11], [0.0, 4.58, 22.11], [-0.12, 0.15, 24.12], [-10.76, 1.36, 24.08], [-11.03, 3.08, 26.02], [-0.06, 4.77, 26.27], [-12.82, 0.36, 28.27], [-10.77, 1.95, 28.32], [-1.24, 0.91, 48.62], [-12.76, 2.82, 49.2], [-11.42, 1.11, 47.78], [-2.4, 5.15, 47.46], [-0.42, 3.71, 47.11], [-11.43, 5.02, 46.4], [-9.43, 3.78, 45.8], [-1.13, 2.25, 45.3], [-12.01, 0.8, 44.57], [-10.02, 2.46, 43.89], [-1.54, 3.86, 43.2], [-12.36, 5.29, 42.46], [-10.5, 3.8, 41.97], [-2.02, 1.98, 41.35], [-0.03, 0.74, 40.74], [-11.14, 2.24, 40.25], [-2.52, 3.85, 39.5], [-0.53, 5.51, 38.82], [-11.5, 3.86, 38.13], [-2.87, 2.23, 37.39], [-1.02, 0.74, 36.9], [-11.98, 1.98, 36.28], [-9.98, 0.74, 35.67], [-1.65, 5.29, 35.18], [-12.52, 3.8, 34.41], [-10.57, 5.47, 33.78], [-2.17, 0.71, 33.07], [-0.04, 2.11, 32.36], [-11.13, 0.61, 31.82], [-2.68, 5.1, 31.08], [-0.82, 3.52, 30.59], [-11.83, 4.95, 30.22], [-7.72, 3.96, 48.62], [-6.28, 5.87, 49.2], [-4.94, 4.16, 47.78], [-8.88, 2.1, 47.46], [-6.9, 0.65, 47.11], [-4.95, 1.96, 46.4], [-2.94, 0.73, 45.8], [-7.61, 5.3, 45.3], [-5.53, 3.85, 44.57], [-3.54, 5.51, 43.89], [-8.02, 0.8, 43.2], [-5.88, 2.23, 42.46], [-4.02, 0.74, 41.97], [-8.51, 5.03, 41.35], [-6.51, 3.8, 40.74], [-4.66, 5.29, 40.25], [-9.0, 0.8, 39.5], [-7.01, 2.46, 38.82], [-5.01, 0.8, 38.13], [-9.35, 5.29, 37.39], [-7.5, 3.8, 36.9], [-5.5, 5.03, 36.28], [-3.5, 3.8, 35.67], [-8.13, 2.24, 35.18], [-6.02, 0.8, 34.45], [-4.05, 2.5, 33.76], [-8.55, 3.87, 33.05], [-6.5, 5.44, 32.28], [-4.63, 3.96, 31.95], [-9.19, 1.97, 31.29], [-7.1, 1.04, 30.64], [-5.29, 2.55, 30.21]], "largest_force_eV_per_A": 0.02}, "notes_on_the_results": {"warnings": ["The joined cell has rearranged, moving an atom of Cd in CdSe by 1.2 Å, and another search could end elsewhere."]}, "run_times": ["structure search with the learned potential PET-MAD and D3 (130 atoms): 328 s on 16 vCPUs (AMD EPYC).", "r²SCAN+rVV10 potentials and edges of a bulk crystal in our DFT code, 2 runs (2 to 8 atoms): 6 s each on 16 vCPUs (AMD EPYC, Intel Xeon).", "HSE06 band edges of a bulk crystal in our DFT code, 2 runs (2 to 8 atoms): 9 to 11 s each on 16 vCPUs (AMD EPYC, Intel Xeon).", "r²SCAN+rVV10 relaxation of a slab in our DFT code, 5 runs (64 to 130 atoms): 58 to 652 s each on 16 vCPUs (AMD EPYC, Intel Xeon).", "r²SCAN+rVV10 single point of a slab in our DFT code, 5 runs (64 to 130 atoms): 50 to 247 s each on 16 vCPUs (AMD EPYC)."]}